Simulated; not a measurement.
{"material": "F-43m ZnS(110) on P-4m2 Ga₂AsP(100) [zincblende (110)]", "family": "junctions of semiconductors and insulators", "design": {"substrate": "Ga2AsP", "film": "ZnS", "fit": 1}, "method": "One abrupt interface between two stoichiometric slabs in vacuum, at 0 K, with the film strained to the substrate. Indices are on the axes of each space group's standard setting. Each crystal was relaxed beforehand in r²SCAN+rVV10 in VASP. The learned potential PET-MAD ranked its faces and endings, and with D3 chose the arrangement, and but for magnetic metals and some other magnets set the film's thinning and inner displacements and each slab's far face, which DFT holds as they are. r²SCAN+rVV10 in our DFT code (PAW, 480 eV, dipole correction) relaxed up to 6 Å on each side of the interface, and the same atoms of each slab alone, for up to three pairs of endings. The values are those of the pair with the highest work of separation less the cost of its two cuts, which is the potential's less what the bare slabs gain in DFT. Band edges are those of the unstrained bulk crystals in HSE06, plus any spin–orbit shift from r²SCAN in VASP, lined up by the atoms' potentials in each slab's middle, and followed to the interface along any field there.", "check_against_measurements": {"summary": "The valence offsets were compared with published measurements on 103 pairs, whatever face was measured, and the conduction offsets on 40, many of them derived from measured gaps. They were 0.91 and 0.93 eV off (root mean square). Half of the valence offsets were within 0.38 eV, but 19 missed by over 1 eV, and the worst by 3.9 eV. Sorted afterwards, those with a face that is said to be made neutral by a partly filled plane, or with a warning of a field, did no better than predicting no change, and those with a gap of over 6 eV were about 1.2 eV off. The work and the dipole are unchecked. About a fifth of the library was added after this comparison: most of its magnets, ordered alloys and semimetals, every crystal of over 24 atoms, and those with Pr, Nd or a noble gas.", "properties": {"valence offset": {"bar": "missed, with a mean error in a change of 0.92 eV, against a bar of 0.35 and 1.76 for predicting no change", "least_change_taken_as_resolved": "0.95 eV"}, "conduction offset": {"bar": "missed, with a mean error in a change of 0.70 eV, against a bar of 0.35 and 1.42 for predicting no change", "least_change_taken_as_resolved": "0.95 eV"}}}, "known_limit": "Our DFT code often warns that a k-mesh, which is shifted off Γ, lacks the crystal's symmetry. For 107 bulk crystals with that warning, the HSE06 gaps were within 0.1 eV of VASP's. Its effect on the slabs is untested.", "warnings": ["Under this face, Ga₂AsP's ordered cell has planes with unlike shares of As and P, where a random alloy's are alike. So its bare levels and the values belong to this ordering and ending, and needn't be the alloy's.", "Ga₂AsP is a small ordered cell, which stands for a crystal whose mixed atoms are usually disordered. Its gap and band edges may differ from a random one's by a few tenths of an eV.", "Nothing tests how far the two crystals would react in time, or whether this interface could be grown. Other faces, endings or oxygen contents can give very different values."], "substrate": {"formula": "Ga2AsP", "space_group": "P-4m2", "lattice_lengths_A": [3.912, 3.912, 5.561], "face": "(100)", "cells_in_the_ending": 1, "outer_planes_before_relaxing": "GaP, GaAs at 2.0 Å", "on_the_relaxed_bare_face": "each element's outermost atom lies at a depth of 0.0 Å for P, 0.5 Å for Ga and 2.1 Å for As", "hse06_gap_eV": 1.76, "r2scan_rvv10_gap_without_spin_orbit_coupling_eV": 1.45, "spin_orbit_coupling_included": true, "bare_ionisation_energy_eV": 5.4, "bare_electron_affinity_eV": 3.64}, "film": {"formula": "ZnS", "space_group": "F-43m", "lattice_lengths_A": [5.37, 5.37, 5.37], "face": "(110)", "cells_in_the_ending": 1, "outer_planes_before_relaxing": "ZnS, ZnS at 1.9 Å", "on_the_relaxed_bare_face": "each element's outermost atom lies at a depth of 0.0 Å for S and 0.5 Å for Zn", "note": "The lattice lengths are the unstrained crystal's, and the bare levels the strained film's.", "hse06_gap_eV": 3.4, "r2scan_rvv10_gap_without_spin_orbit_coupling_eV": 2.7, "spin_orbit_coupling_included": true, "bare_ionisation_energy_eV": 6.77, "bare_electron_affinity_eV": 3.37}, "fit": "1 cell of ZnS(110) on 1 of Ga₂AsP(100), with [1-10] along [010], in 21.8 Å² and 44 atoms; the film is strained by +3.5% and +3.0% in the plane and −2.1% along its normal", "values": {"valence_offset_eV": -1.37, "conduction_offset_eV": 0.27, "work_of_separation_J_per_m2": 1.62, "shortest_distance_across_A": 2.34, "interface_dipole_eV": -0.0, "alignment": "straddling (type I), with the lower conduction edge in Ga₂AsP and the higher valence edge in Ga₂AsP"}, "standard_errors": {}, "definitions": {"valence_offset_eV": "The film's valence edge less the substrate's.", "conduction_offset_eV": "The film's conduction edge less the substrate's.", "work_of_separation_J_per_m2": "The energy to part the interface into two relaxed slabs, with the film still strained.", "shortest_distance_across_A": "The shortest distance between an atom of the substrate and one of the film.", "interface_dipole_eV": "How far joining raises the film's levels against the substrate's, from where a common vacuum level puts them."}, "search": ["the learned potential PET-MAD, with D3's dispersion, relaxed 32 placings of 2 pairs of endings, and has a work of separation of 1.57 J/m² for this one", "Ga₂AsP ends, before relaxing and in one cell of its face, in GaP, GaAs at 2.0 Å", "ZnS ends, before relaxing and in one cell of its face, in ZnS, ZnS at 1.9 Å", "Ga₂AsP's indices are on its ordered cell's axes, and its (100) is the (110) face of its parent zincblende"], "other_endings": ["in the same DFT with Ga₂AsP ending in GaAs, GaP at 2.0 Å, which ranks 0.20 J/m² behind: valence offset −1.40 eV, conduction offset +0.25 eV, dipole −0.01 eV and work of separation 1.41 J/m², with a bare ionisation energy of 5.39 eV for Ga₂AsP and S–Ga nearest across (its joined cell's furthest atom, of Ga, moved 0.10 Å)"], "bonding": "shortest distance across 2.34 Å (Zn–P, the film's atom first); contacts within 1.17 times their covalent radii and 0.7 Å of both atoms' shortest: Zn–P 4.6 per nm² at 2.34 Å, S–Ga 4.6 per nm² at 2.36 Å", "structure": {"cell_A": [[3.912, 0.0, 0.0], [0.0, 5.561, 0.0], [0.0, 0.0, 53.76]], "symbols": "Ga As Ga P Ga As Ga P Ga As Ga P Ga As Ga P Ga As Ga P Ga As Ga P Zn S Zn S Zn S Zn S Zn S Zn S Zn S Zn S Zn S Zn S", "substrate_atoms": 24, "positions_from_the_learned_potential_A": [[1.96, 4.55, 7.39], [0.0, 0.17, 6.66], [0.01, 1.43, 8.78], [1.96, 2.78, 8.92], [1.96, 4.15, 10.87], [0.0, 0.04, 10.82], [0.0, 1.44, 12.8], [1.96, 2.78, 12.8], [1.96, 4.12, 14.76], [0.0, 0.0, 14.76], [0.0, 1.44, 16.71], [1.96, 2.78, 16.71], [1.96, 4.12, 18.67], [0.0, 0.0, 18.67], [0.0, 1.44, 20.63], [1.96, 2.78, 20.63], [1.96, 4.12, 22.58], [0.0, 0.0, 22.58], [3.91, 1.43, 24.55], [1.95, 2.77, 24.52], [1.95, 4.11, 26.47], [3.9, 5.55, 26.51], [3.9, 1.5, 28.42], [1.94, 2.82, 28.44], [3.88, 1.98, 46.57], [1.93, 3.0, 47.1], [1.93, 4.38, 45.24], [3.88, 0.16, 45.17], [3.89, 1.6, 43.29], [1.93, 2.95, 43.33], [1.93, 4.37, 41.46], [3.88, 0.16, 41.46], [3.89, 1.59, 39.6], [1.93, 2.94, 39.6], [1.93, 4.37, 37.74], [3.88, 0.16, 37.74], [3.89, 1.59, 35.89], [1.93, 2.94, 35.89], [1.93, 4.37, 34.04], [3.89, 0.15, 34.02], [3.89, 1.6, 32.19], [1.94, 2.94, 32.18], [1.94, 4.29, 30.25], [3.9, 0.13, 30.34]], "relaxed_positions_A": [[1.96, 4.55, 7.39], [0.0, 0.17, 6.66], [0.01, 1.43, 8.78], [1.96, 2.78, 8.92], [1.96, 4.15, 10.87], [0.0, 0.04, 10.82], [0.0, 1.44, 12.8], [1.96, 2.78, 12.8], [1.96, 4.12, 14.76], [0.0, 0.0, 14.76], [0.0, 1.44, 16.71], [1.96, 2.78, 16.71], [1.96, 4.12, 18.67], [0.0, 0.0, 18.67], [0.0, 1.44, 20.63], [1.96, 2.78, 20.63], [1.96, 4.12, 22.58], [0.0, 0.0, 22.58], [3.91, 1.43, 24.55], [1.95, 2.78, 24.53], [1.95, 4.11, 26.48], [3.91, 5.55, 26.51], [3.9, 1.49, 28.43], [1.95, 2.82, 28.45], [3.89, 1.98, 46.59], [1.93, 3.0, 47.12], [1.93, 4.38, 45.25], [3.89, 0.16, 45.18], [3.89, 1.6, 43.3], [1.93, 2.95, 43.34], [1.93, 4.37, 41.47], [3.89, 0.16, 41.47], [3.89, 1.59, 39.61], [1.93, 2.94, 39.61], [1.93, 4.37, 37.76], [3.89, 0.16, 37.75], [3.89, 1.59, 35.9], [1.93, 2.94, 35.9], [1.93, 4.37, 34.04], [3.89, 0.15, 34.04], [3.9, 1.6, 32.2], [1.94, 2.94, 32.19], [1.94, 4.3, 30.26], [3.9, 0.13, 30.35]], "largest_force_eV_per_A": 0.013}, "run_times": ["structure search with the learned potential PET-MAD and D3 (44 atoms): 100 s on 16 vCPUs (AMD EPYC).", "r²SCAN+rVV10 potentials and edges of a bulk crystal in our DFT code, 2 runs (2 to 4 atoms): 4 to 7 s each on 16 vCPUs (AMD EPYC, Intel Xeon).", "HSE06 band edges of a bulk crystal in our DFT code, 2 runs (2 to 4 atoms): 6 to 9 s each on 16 vCPUs (AMD EPYC, Intel Xeon).", "r²SCAN+rVV10 relaxation of a slab in our DFT code, 5 runs (20 to 44 atoms): 18 to 90 s each on 16 vCPUs (AMD EPYC, Intel Xeon).", "r²SCAN+rVV10 single point of a slab in our DFT code, 5 runs (20 to 44 atoms): 9 to 29 s each on 16 vCPUs (AMD EPYC)."]}